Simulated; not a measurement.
{"material": "Pnma PtSi(101) on Pm-3m KNiF₃(110)", "family": "metals on semiconductors and insulators", "design": {"substrate": "KNiF3", "film": "PtSi", "fit": 1}, "method": "One abrupt interface between two stoichiometric slabs in vacuum, at 0 K, with the film strained to the substrate. Indices are on the axes of each space group's standard setting. Each crystal was relaxed beforehand in r²SCAN+rVV10 in VASP. The learned potential PET-MAD ranked its faces and endings, and with D3 chose the arrangement, and but for magnetic metals and some other magnets set the film's thinning and inner displacements and each slab's far face, which DFT holds as they are. r²SCAN+rVV10 in our DFT code (PAW, 480 eV, dipole correction) relaxed up to 6 Å on each side of the interface, and the same atoms of each slab alone, for up to three pairs of endings. The values are those of the pair with the highest work of separation less the cost of its two cuts, which is the potential's less what the bare slabs gain in DFT. Band edges are those of the unstrained bulk crystals in HSE06, plus any spin–orbit shift from r²SCAN in VASP, lined up by the atoms' potentials in each slab's middle, and followed to the interface along any field there.", "check_against_measurements": {"summary": "The barriers were compared with published measurements on 249 pairs, whatever face was measured and with a pair's two barriers related by its measured gap, and were 0.45 eV off for electrons and 0.53 for holes (root mean square), with the largest misses on wide gaps. Their differences between two substrates under one metal beat predicting none, though for electrons only narrowly without the gaps of over 5 eV, but those between two metals on one substrate didn't: they were 0.44 eV off against 0.38, though 70% of those measured at 0.2 eV or more had the right sign. The works were compared with those of 62 pairs, mostly from liquid drops on ceramics or glass and then raised by 28% (the median by which the solid metals' calculated surface energies exceed their liquids' measured surface tensions), and were 0.76 J/m² too high on average, most of all on nitrides, SiC and diamond, and their differences were worse than predicting none (1.04 against 0.54 J/m²). The dipole is unchecked. Where two metals' barriers were calculated to differ by 0.65 eV or more, the measured difference was typically a third of that, so a ranking of metals is the calculation's, and may not hold in real contacts. The 25 electron barriers that were calculated at 0.6 eV or less, with 1.5 eV or more for holes, were 0.5 eV too low on average. About a fifth of the library was added after this comparison: most of its magnets, ordered alloys and semimetals, every crystal of over 24 atoms, and those with Pr, Nd or a noble gas. Eleven electron barriers with those metals, seven of them Cr's, were then 0.77 eV off, or 0.43 without Cr on BN, which was 2.2 eV too low. Three more were stopped unfinished.", "properties": {"electron barrier": {"bar": "missed, with an error in a change of substrate of 0.63 eV, against a bar of 0.40 and 1.31 for predicting no change", "least_change_taken_as_resolved": "0.65 eV"}, "hole barrier": {"bar": "missed, with an error in a change of substrate of 0.80 eV, against a bar of 0.40 and 1.71 for predicting no change", "least_change_taken_as_resolved": "0.8 eV"}}, "failed": {"a barrier's change between two metals on one substrate": "an error of 0.44 eV, against a bar of 0.40 and 0.38 for predicting no change", "work of separation": "an error in a change of 1.04 J/m², against a bar of 0.45 and 0.54 for predicting no change"}}, "known_limit": "Against measurements of liquid metals on crystals with a gap, this method's works of separation did worse than predicting no change. They are those of ideal, clean faces, and can be many times the measured ones, above all on diamond, SiC and nitrides. Our DFT code often warns that a k-mesh, which is shifted off Γ, lacks the crystal's symmetry. For 107 bulk crystals with that warning, the HSE06 gaps were within 0.1 eV of VASP's. Its effect on the slabs is untested.", "warnings": ["HSE06 can miss a magnet's gap by over 1 eV. It makes those of iron(III)'s and chromium(III)'s oxides too wide, and those of manganese(II)'s compounds too narrow.", "Nothing tests how far the two crystals would react in time, or whether this interface could be grown. Other faces, endings or oxygen contents can give very different values."], "caution": "Some of these results are doubtful; see the notes after them.", "substrate": {"formula": "KNiF3", "space_group": "Pm-3m", "lattice_lengths_A": [3.974, 3.974, 3.974], "face": "(110)", "cells_in_the_ending": 1, "outer_planes_before_relaxing": "F₂, K₂Ni₂F₂ at 1.4 Å, F₄ at 2.8 Å (the cut goes through a plane of F₄, and leaves it partly filled, with F₂)", "on_the_relaxed_bare_face": "each element's outermost atom lies at a depth of 0.0 Å for F, 1.0 Å for K and 1.2 Å for Ni", "space_group_note": "The group is that without the spins. The cell was relaxed in a magnetic order of lower symmetry.", "hse06_gap_eV": 6.24, "r2scan_rvv10_gap_without_spin_orbit_coupling_eV": 3.26, "spin_orbit_coupling_included": false, "bare_ionisation_energy_eV": 8.71, "bare_electron_affinity_eV": 2.47}, "film": {"formula": "PtSi", "space_group": "Pnma", "lattice_lengths_A": [5.611, 3.606, 5.932], "face": "(101)", "cells_in_the_ending": 1, "outer_planes_before_relaxing": "Pt₂Si, Si at 0.9 Å, Si at 1.7 Å, Pt₂Si at 2.5 Å", "on_the_relaxed_bare_face": "each element's outermost atom lies at a depth of 0.0 Å for Si and 0.1 Å for Pt", "note": "The lattice lengths are the unstrained crystal's, and the bare levels the strained film's.", "bare_work_function_eV": 5.05}, "fit": "3 cells of PtSi(101) on 2 of KNiF₃(110), with [10-1] along [001], in 89.3 Å² and 212 atoms; the film is strained by +3.9% and −2.7% in the plane and −0.9% along its normal", "values": {"electron_barrier_eV": 2.64, "hole_barrier_eV": 3.6, "work_of_separation_J_per_m2": 0.63, "shortest_distance_across_A": 2.27, "interface_dipole_eV": -0.06}, "standard_errors": {}, "definitions": {"electron_barrier_eV": "The substrate's conduction edge less the Fermi level.", "hole_barrier_eV": "The Fermi level less the substrate's valence edge.", "work_of_separation_J_per_m2": "The energy to part the interface into two relaxed slabs, with the film still strained.", "shortest_distance_across_A": "The shortest distance between an atom of the substrate and one of the film.", "interface_dipole_eV": "How far joining raises the film's levels against the substrate's, from where a common vacuum level puts them."}, "search": ["the learned potential PET-MAD, with D3's dispersion, relaxed 32 placings, and has a work of separation of 0.58 J/m² for this one", "KNiF₃ ends, before relaxing and in one cell of its face, in F₂, K₂Ni₂F₂ at 1.4 Å, F₄ at 2.8 Å (the cut goes through a plane of F₄, and leaves it partly filled, with F₂)", "PtSi ends, before relaxing and in one cell of its face, in Pt₂Si, Si at 0.9 Å, Si at 1.7 Å, Pt₂Si at 2.5 Å", "the potential has no spin, and was given Mg in place of Ni"], "other_endings": [], "bonding": "shortest distance across 2.27 Å (Pt–F, the film's atom first); contacts within 1.17 times their covalent radii and 0.7 Å of both atoms' shortest: Si–K 2.2 per nm² at 3.34–3.52 Å, Pt–K 1.1 per nm² at 3.85 Å", "magnetism": ["bulk KNiF₃ is antiferromagnetic, with 1.7 µB on Ni, which came lowest from 4 collinear starts in VASP's r²SCAN before it was relaxed, by 38 meV for each magnetic atom; longer and non-collinear orders weren't tried, and the real crystal's may differ", "in our DFT code's spheres, which differ from VASP's, its magnetic atoms nearest the interface have 1.6 µB on Ni, against 1.6 µB on Ni at the bare face; inside the slab they have 1.7 µB on Ni", "KNiF₃'s cells are counted as magnetic ones, and its slab's moments needn't cancel", "with spins started as in the bulk, the joined cell has 0.0 µB, and its parts 0.0"], "moments_of_the_structures_atoms_bohr_magnetons": [0.05, -0.05, 0.0, 1.62, 0.0, 0.0, -1.62, -0.0, 0.01, -0.02, -0.01, 0.02, 0.0, 1.67, 0.0, 0.0, -1.67, -0.0, 0.0, 0.0, -0.0, -0.0, -0.0, 1.68, -0.0, 0.0, -1.67, 0.0, 0.0, -0.0, -0.0, 0.0, -0.0, 1.68, -0.0, -0.0, -1.68, -0.0, 0.0, 0.0, -0.0, 0.0, 0.0, 1.68, 0.0, 0.0, -1.68, 0.0, -0.0, 0.0, -0.0, -0.0, 0.0, 1.67, -0.0, 0.0, -1.67, -0.0, 0.01, -0.01, -0.0, 0.0, -0.0, 1.59, -0.01, -0.0, -1.62, -0.01, -0.03, 0.04, 0.05, -0.05, 0.0, 1.62, 0.0, 0.0, -1.62, -0.0, 0.01, -0.02, -0.01, 0.02, 0.0, 1.67, 0.0, 0.0, -1.67, -0.0, 0.0, 0.0, -0.0, -0.0, -0.0, 1.67, -0.0, 0.0, -1.67, 0.0, 0.0, -0.0, -0.0, 0.0, 0.0, 1.68, -0.0, 0.0, -1.68, -0.0, 0.0, -0.0, -0.0, 0.0, -0.0, 1.68, -0.0, -0.0, -1.67, -0.0, 0.0, 0.0, 0.0, -0.0, -0.0, 1.67, 0.0, -0.0, -1.68, 0.0, -0.01, -0.0, -0.02, 0.01, 0.0, 1.61, 0.0, 0.0, -1.61, 0.0, -0.04, 0.03, 0.0, 0.0, 0.0, 0.0, 0.0, -0.0, 0.0, 0.0, -0.0, -0.0, 0.0, 0.0, 0.0, -0.0, -0.0, -0.01, 0.0, -0.01, 0.0, 0.0, -0.01, -0.0, 0.01, -0.03, 0.0, 0.0, 0.0, 0.0, 0.0, 0.0, 0.0, 0.0, 0.0, 0.0, 0.0, 0.0, 0.0, 0.0, 0.01, -0.0, 0.02, -0.0, 0.0, -0.0, 0.0, 0.01, 0.03, 0.01, 0.0, 0.0, 0.0, 0.0, 0.0, -0.0, 0.0, 0.0, -0.0, 0.0, 0.0, 0.0, 0.0, -0.0, -0.0, -0.0, 0.0, 0.0, 0.0, 0.0, -0.01, 0.0, 0.01, 0.0], "structure": {"cell_A": [[0.0, 7.948, 0.0], [-11.24, 0.0, 0.0], [0.0, 0.0, 44.8]], "symbols": "F F K Ni F K Ni F F F F F K Ni F K Ni F F F F F K Ni F K Ni F F F F F K Ni F K Ni F F F F F K Ni F K Ni F F F F F K Ni F K Ni F F F F F K Ni F K Ni F F F F F K Ni F K Ni F F F F F K Ni F K Ni F F F F F K Ni F K Ni F F F F F K Ni F K Ni F F F F F K Ni F K Ni F F F F F K Ni F K Ni F F F F F K Ni F K Ni F F F Pt Pt Si Si Si Si Pt Pt Pt Pt Si Si Si Si Pt Pt Pt Pt Si Si Si Si Pt Pt Pt Pt Si Si Si Si Pt Pt Pt Pt Si Si Si Si Pt Pt Pt Pt Si Si Si Si Pt Pt Pt Pt Si Si Si Si Pt Pt Pt Pt Si Si Si Si Pt Pt Pt Pt Si Si Si Si Pt Pt", "substrate_atoms": 140, "positions_from_the_learned_potential_A": [[-1.39, 3.98, 6.57], [-1.39, 0.0, 6.57], [-2.67, 1.99, 7.57], [-5.67, 3.98, 7.86], [-5.4, 5.96, 7.76], [-2.67, 5.96, 7.57], [-5.67, 0.0, 7.86], [-5.4, 1.99, 7.76], [-4.08, 0.0, 9.03], [-1.31, 0.0, 9.3], [-4.08, 3.97, 9.03], [-1.3, 3.97, 9.31], [-5.59, 5.96, 10.61], [-2.8, 0.0, 10.56], [-2.82, 1.99, 10.58], [-5.59, 1.98, 10.61], [-2.8, 3.97, 10.56], [-2.82, 5.96, 10.58], [-1.4, 3.97, 11.97], [-4.22, 3.97, 11.97], [-1.4, 0.0, 11.97], [-4.22, 0.0, 11.97], [-2.81, 1.99, 13.38], [-5.62, 3.97, 13.38], [-5.62, 5.96, 13.38], [-2.81, 5.96, 13.38], [-5.62, 0.0, 13.38], [-5.62, 1.99, 13.38], [-4.22, 0.0, 14.78], [-1.4, 0.0, 14.78], [-4.22, 3.97, 14.78], [-1.4, 3.97, 14.78], [-5.62, 5.96, 16.19], [-2.81, 0.0, 16.19], [-2.81, 1.99, 16.19], [-5.62, 1.99, 16.19], [-2.81, 3.97, 16.19], [-2.81, 5.96, 16.19], [-1.4, 3.97, 17.59], [-4.22, 3.97, 17.59], [-1.4, 0.0, 17.59], [-4.22, 0.0, 17.59], [-2.81, 1.99, 19.0], [-5.62, 3.97, 19.0], [-5.62, 5.96, 19.0], [-2.81, 5.96, 19.0], [-5.62, 0.0, 19.0], [-5.62, 1.99, 19.0], [-4.24, 7.95, 20.45], [-1.43, 0.0, 20.36], [-4.24, 3.97, 20.45], [-1.43, 3.97, 20.38], [-5.6, 5.95, 21.74], [-2.78, 0.0, 21.79], [-2.82, 1.99, 21.83], [-5.61, 2.0, 21.73], [-2.8, 3.97, 21.79], [-2.8, 5.96, 21.81], [-1.32, 3.96, 23.1], [-4.1, 4.0, 23.34], [-1.28, 7.94, 23.07], [-4.06, 7.93, 23.32], [-2.8, 2.04, 24.66], [-5.63, 3.98, 24.56], [-5.47, 5.98, 24.58], [-2.72, 5.93, 24.63], [-5.61, 0.01, 24.44], [-5.45, 1.99, 24.51], [-1.67, 0.09, 25.68], [-1.5, 3.91, 25.78], [-7.01, 3.98, 6.57], [-7.01, 0.0, 6.57], [-8.29, 1.99, 7.57], [-0.05, 3.98, 7.86], [-11.02, 5.96, 7.76], [-8.29, 5.96, 7.57], [-0.05, 0.0, 7.86], [-11.02, 1.99, 7.76], [-9.7, 0.0, 9.03], [-6.93, 0.0, 9.3], [-9.7, 3.97, 9.03], [-6.92, 3.97, 9.31], [-11.21, 5.96, 10.61], [-8.42, 0.0, 10.56], [-8.44, 1.99, 10.58], [-11.21, 1.98, 10.61], [-8.42, 3.97, 10.56], [-8.44, 5.96, 10.58], [-7.02, 3.97, 11.97], [-9.84, 3.97, 11.97], [-7.02, 0.0, 11.97], [-9.84, 0.0, 11.97], [-8.43, 1.99, 13.38], [0.0, 3.97, 13.38], [0.0, 5.96, 13.38], [-8.43, 5.96, 13.38], [-11.24, 0.0, 13.38], [0.0, 1.99, 13.38], [-9.84, 0.0, 14.78], [-7.02, 0.0, 14.78], [-9.84, 3.97, 14.78], [-7.02, 3.97, 14.78], [-11.24, 5.96, 16.19], [-8.43, 0.0, 16.19], [-8.43, 1.99, 16.19], [0.0, 1.99, 16.19], [-8.43, 3.97, 16.19], [-8.43, 5.96, 16.19], [-7.02, 3.97, 17.59], [-9.84, 3.97, 17.59], [-7.02, 0.0, 17.59], [-9.84, 0.0, 17.59], [-8.43, 1.99, 19.0], [-11.24, 3.97, 19.0], [-11.24, 5.96, 19.0], [-8.43, 5.96, 19.0], [-11.24, 0.0, 19.0], [-11.24, 1.99, 19.0], [-9.87, 0.0, 20.46], [-7.06, 0.0, 20.37], [-9.87, 3.97, 20.46], [-7.05, 3.97, 20.38], [-11.22, 5.96, 21.77], [-8.44, 7.95, 21.8], [-8.45, 1.99, 21.85], [-11.22, 1.98, 21.77], [-8.42, 3.97, 21.82], [-8.45, 5.96, 21.83], [-6.93, 3.99, 23.11], [-9.71, 3.98, 23.38], [-6.94, 7.93, 23.06], [-9.73, 7.93, 23.39], [-8.35, 1.96, 24.7], [-0.05, 3.95, 24.55], [-11.15, 5.94, 24.65], [-8.33, 5.99, 24.65], [-0.07, 7.95, 24.61], [-11.08, 1.98, 24.65], [-6.93, 0.11, 25.76], [-7.08, 3.94, 25.79], [-0.57, 4.81, 38.12], [-9.93, 0.78, 38.07], [-9.93, 6.31, 38.23], [-9.93, 3.13, 37.49], [-0.56, 1.01, 36.69], [-0.55, 5.69, 35.97], [-0.57, 3.28, 35.71], [-9.91, 7.18, 35.71], [-0.55, 0.91, 34.22], [-9.93, 4.86, 34.16], [-9.92, 2.47, 34.07], [-9.93, 7.2, 33.32], [-0.56, 5.1, 32.62], [-0.63, 1.89, 31.88], [-0.53, 7.44, 31.78], [-10.04, 3.46, 31.73], [-0.72, 5.12, 30.23], [-9.88, 1.09, 30.28], [-10.02, 6.63, 30.02], [-9.94, 3.35, 29.29], [-0.49, 1.28, 28.47], [-0.59, 6.06, 27.88], [-0.45, 3.62, 27.83], [-10.01, 7.59, 27.83], [-4.32, 4.81, 38.12], [-2.44, 0.78, 38.07], [-2.44, 6.31, 38.23], [-2.44, 3.13, 37.49], [-4.31, 1.01, 36.69], [-4.29, 5.69, 35.97], [-4.31, 3.28, 35.71], [-2.42, 7.18, 35.71], [-4.3, 0.91, 34.22], [-2.44, 4.86, 34.16], [-2.43, 2.47, 34.07], [-2.43, 7.2, 33.32], [-4.31, 5.1, 32.62], [-4.37, 1.89, 31.86], [-4.27, 7.46, 31.75], [-2.54, 3.43, 31.7], [-4.44, 5.07, 30.24], [-2.35, 1.09, 30.15], [-2.58, 6.62, 29.95], [-2.43, 3.37, 29.2], [-4.3, 1.25, 28.44], [-4.42, 5.92, 27.78], [-4.33, 3.55, 27.8], [-2.59, 7.42, 27.78], [-8.06, 4.81, 38.12], [-6.19, 0.78, 38.07], [-6.18, 6.31, 38.23], [-6.18, 3.13, 37.49], [-8.06, 1.01, 36.69], [-8.04, 5.69, 35.97], [-8.06, 3.28, 35.71], [-6.16, 7.18, 35.71], [-8.04, 0.91, 34.22], [-6.19, 4.86, 34.16], [-6.17, 2.47, 34.07], [-6.18, 7.2, 33.32], [-8.05, 5.1, 32.62], [-8.11, 1.89, 31.89], [-8.01, 7.45, 31.77], [-6.3, 3.44, 31.72], [-8.16, 5.11, 30.25], [-6.15, 1.12, 30.17], [-6.23, 6.62, 30.01], [-6.21, 3.38, 29.21], [-8.14, 1.26, 28.46], [-8.19, 6.05, 27.95], [-8.16, 3.61, 27.84], [-6.26, 7.47, 27.87]], "relaxed_positions_A": [[-1.39, 3.98, 6.57], [-1.39, 0.0, 6.57], [-2.67, 1.99, 7.57], [-5.67, 3.98, 7.86], [-5.4, 5.96, 7.76], [-2.67, 5.96, 7.57], [-5.67, 0.0, 7.86], [-5.4, 1.99, 7.76], [-4.08, 0.0, 9.03], [-1.31, 0.0, 9.3], [-4.08, 3.97, 9.03], [-1.3, 3.97, 9.31], [-5.59, 5.96, 10.61], [-2.8, 0.0, 10.56], [-2.82, 1.99, 10.58], [-5.59, 1.98, 10.61], [-2.8, 3.97, 10.56], [-2.82, 5.96, 10.58], [-1.4, 3.97, 11.97], [-4.22, 3.97, 11.97], [-1.4, 0.0, 11.97], [-4.22, 0.0, 11.97], [-2.81, 1.99, 13.38], [-5.62, 3.97, 13.38], [-5.62, 5.96, 13.38], [-2.81, 5.96, 13.38], [-5.62, 0.0, 13.38], [-5.62, 1.99, 13.38], [-4.22, 0.0, 14.78], [-1.4, 0.0, 14.78], [-4.22, 3.97, 14.78], [-1.4, 3.97, 14.78], [-5.62, 5.96, 16.19], [-2.81, 0.0, 16.19], [-2.81, 1.99, 16.19], [-5.62, 1.99, 16.19], [-2.81, 3.97, 16.19], [-2.81, 5.96, 16.19], [-1.4, 3.97, 17.59], [-4.22, 3.97, 17.59], [-1.4, 0.0, 17.59], [-4.22, 0.0, 17.59], [-2.81, 1.99, 19.0], [-5.62, 3.97, 19.0], [-5.62, 5.96, 19.0], [-2.81, 5.96, 19.0], [-5.62, 0.0, 19.0], [-5.62, 1.99, 19.0], [-4.24, 7.95, 20.45], [-1.43, 0.01, 20.35], [-4.24, 3.97, 20.44], [-1.43, 3.97, 20.37], [-5.58, 5.94, 21.81], [-2.76, 0.0, 21.82], [-2.8, 1.99, 21.82], [-5.6, 2.01, 21.8], [-2.8, 3.97, 21.82], [-2.78, 5.96, 21.8], [-1.29, 3.96, 23.12], [-4.11, 4.0, 23.35], [-1.24, 7.94, 23.09], [-4.06, 7.93, 23.33], [-2.78, 2.06, 24.61], [-5.57, 3.97, 24.77], [-5.51, 5.98, 24.6], [-2.69, 5.92, 24.56], [-5.59, 0.02, 24.54], [-5.48, 1.99, 24.56], [-1.72, 0.11, 25.68], [-1.49, 3.9, 25.83], [-7.01, 3.98, 6.57], [-7.01, 0.0, 6.57], [-8.29, 1.99, 7.57], [-0.05, 3.98, 7.86], [-11.02, 5.96, 7.76], [-8.29, 5.96, 7.57], [-0.05, 0.0, 7.86], [-11.02, 1.99, 7.76], [-9.7, 0.0, 9.03], [-6.93, 0.0, 9.3], [-9.7, 3.97, 9.03], [-6.92, 3.97, 9.31], [-11.21, 5.96, 10.61], [-8.42, 0.0, 10.56], [-8.44, 1.99, 10.58], [-11.21, 1.98, 10.61], [-8.42, 3.97, 10.56], [-8.44, 5.96, 10.58], [-7.02, 3.97, 11.97], [-9.84, 3.97, 11.97], [-7.02, 0.0, 11.97], [-9.84, 0.0, 11.97], [-8.43, 1.99, 13.38], [0.0, 3.97, 13.38], [0.0, 5.96, 13.38], [-8.43, 5.96, 13.38], [-11.24, 0.0, 13.38], [0.0, 1.99, 13.38], [-9.84, 0.0, 14.78], [-7.02, 0.0, 14.78], [-9.84, 3.97, 14.78], [-7.02, 3.97, 14.78], [-11.24, 5.96, 16.19], [-8.43, 0.0, 16.19], [-8.43, 1.99, 16.19], [0.0, 1.99, 16.19], [-8.43, 3.97, 16.19], [-8.43, 5.96, 16.19], [-7.02, 3.97, 17.59], [-9.84, 3.97, 17.59], [-7.02, 0.0, 17.59], [-9.84, 0.0, 17.59], [-8.43, 1.99, 19.0], [-11.24, 3.97, 19.0], [-11.24, 5.96, 19.0], [-8.43, 5.96, 19.0], [-11.24, 0.0, 19.0], [-11.24, 1.99, 19.0], [-9.87, 0.0, 20.46], [-7.07, 0.0, 20.36], [-9.85, 3.97, 20.46], [-7.05, 3.97, 20.38], [-11.2, 5.96, 21.82], [-8.43, 7.95, 21.83], [-8.43, 1.98, 21.84], [-11.21, 1.98, 21.82], [-8.4, 3.97, 21.85], [-8.42, 5.96, 21.82], [-6.9, 3.98, 23.15], [-9.71, 3.99, 23.37], [-6.9, 7.94, 23.07], [-9.72, 7.92, 23.4], [-8.37, 1.98, 24.63], [-0.0, 3.95, 24.62], [-11.19, 5.94, 24.65], [-8.31, 5.98, 24.58], [-0.02, 7.94, 24.74], [-11.11, 1.98, 24.63], [-7.05, 0.13, 25.73], [-7.23, 3.93, 25.81], [-0.59, 4.75, 38.1], [-9.95, 0.73, 38.05], [-9.95, 6.26, 38.21], [-9.95, 3.08, 37.47], [-0.58, 0.96, 36.67], [-0.57, 5.64, 35.95], [-0.59, 3.22, 35.69], [-9.93, 7.13, 35.69], [-0.57, 0.85, 34.2], [-9.95, 4.81, 34.13], [-9.94, 2.41, 34.05], [-9.95, 7.14, 33.3], [-0.58, 5.05, 32.6], [-0.61, 1.86, 31.86], [-0.55, 7.41, 31.79], [-10.0, 3.46, 31.72], [-0.66, 5.16, 30.21], [-9.91, 1.07, 30.27], [-10.0, 6.66, 29.95], [-9.96, 3.34, 29.27], [-0.47, 1.33, 28.43], [-0.63, 6.13, 27.83], [-0.54, 3.71, 27.88], [-10.05, 7.62, 27.74], [-4.34, 4.75, 38.1], [-2.46, 0.73, 38.05], [-2.46, 6.26, 38.21], [-2.46, 3.08, 37.47], [-4.33, 0.96, 36.67], [-4.31, 5.64, 35.95], [-4.33, 3.22, 35.69], [-2.44, 7.13, 35.69], [-4.32, 0.85, 34.2], [-2.46, 4.81, 34.13], [-2.45, 2.41, 34.05], [-2.45, 7.14, 33.3], [-4.33, 5.05, 32.6], [-4.36, 1.85, 31.83], [-4.31, 7.42, 31.75], [-2.5, 3.4, 31.69], [-4.38, 5.06, 30.23], [-2.34, 1.04, 30.12], [-2.58, 6.61, 29.89], [-2.51, 3.33, 29.19], [-4.32, 1.26, 28.37], [-4.47, 5.9, 27.59], [-4.37, 3.57, 27.77], [-2.68, 7.41, 27.73], [-8.08, 4.75, 38.1], [-6.21, 0.73, 38.05], [-6.21, 6.26, 38.21], [-6.21, 3.08, 37.47], [-8.08, 0.96, 36.67], [-8.06, 5.64, 35.95], [-8.08, 3.22, 35.69], [-6.19, 7.13, 35.69], [-8.06, 0.85, 34.2], [-6.21, 4.81, 34.13], [-6.2, 2.41, 34.05], [-6.2, 7.14, 33.3], [-8.07, 5.05, 32.6], [-8.1, 1.86, 31.87], [-8.06, 7.41, 31.79], [-6.26, 3.42, 31.71], [-8.11, 5.16, 30.22], [-6.2, 1.07, 30.16], [-6.17, 6.61, 29.94], [-6.2, 3.33, 29.21], [-8.18, 1.29, 28.42], [-8.2, 6.12, 27.91], [-8.14, 3.69, 27.89], [-6.24, 7.45, 27.8]], "largest_force_eV_per_A": 0.064}, "notes_on_the_results": {"warnings": ["KNiF₃'s bare levels, and so the dipole, are those of its partly filled plane, and may be far from a real surface's. So may the line-up, where the crystals hardly bond."]}, "run_times": ["structure search with the learned potential PET-MAD and D3 (212 atoms): 481 s on 16 vCPUs (AMD EPYC).", "r²SCAN+rVV10 potentials and edges of a bulk crystal in our DFT code (10 atoms): 12 s on 16 vCPUs (Intel Xeon).", "HSE06 band edges of a bulk crystal in our DFT code (10 atoms): 20 s on 16 vCPUs (AMD EPYC).", "r²SCAN+rVV10 relaxation of a slab in our DFT code, 3 runs (72 to 212 atoms): 64 to 2,449 s each on 16 vCPUs (AMD EPYC).", "r²SCAN+rVV10 single point of a slab in our DFT code, 2 runs (140 to 212 atoms): 207 to 819 s each on 60 vCPUs (AMD EPYC).", "r²SCAN+rVV10 single point of a slab in our DFT code (72 atoms): 78 s on 16 vCPUs (AMD EPYC)."]}